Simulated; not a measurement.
{"material": "P6₃/mmc BN(0001) on R-3m Bi₂Se₃(0001)", "family": "junctions of semiconductors and insulators", "design": {"substrate": "Bi2Se3", "film": "BN", "fit": 1}, "method": "One abrupt interface between two stoichiometric slabs in vacuum, at 0 K, with the film strained to the substrate. Indices are on the axes of each space group's standard setting. Each crystal was relaxed beforehand in r²SCAN+rVV10 in VASP. The learned potential PET-MAD ranked its faces and endings, and with D3 chose the arrangement, and but for magnetic metals and some other magnets set the film's thinning and inner displacements and each slab's far face, which DFT holds as they are. r²SCAN+rVV10 in our DFT code (PAW, 480 eV, dipole correction) relaxed up to 6 Å on each side of the interface, and the same atoms of each slab alone, for up to three pairs of endings. The values are those of the pair with the highest work of separation less the cost of its two cuts, which is the potential's less what the bare slabs gain in DFT. Band edges are those of the unstrained bulk crystals in HSE06, plus any spin–orbit shift, lined up by the atoms' potentials in each slab's middle, and followed to the interface along any field there. The spin–orbit shifts of Bi₂Se₃ are HSE06's own, on that build. They're how far the whole zone's edges move, against the mean potential, when the coupling is turned on.", "check_against_measurements": {"summary": "The valence offsets were compared with published measurements on 103 pairs, whatever face was measured, and the conduction offsets on 40, many of them derived from measured gaps. They were 0.91 and 0.93 eV off (root mean square). Half of the valence offsets were within 0.38 eV, but 19 missed by over 1 eV, and the worst by 3.9 eV. Sorted afterwards, those with a face that is said to be made neutral by a partly filled plane, or with a warning of a field, did no better than predicting no change, and those with a gap of over 6 eV were about 1.2 eV off. The work and the dipole are unchecked. About a fifth of the library was added after this comparison: most of its magnets, ordered alloys and semimetals, every crystal of over 24 atoms, and those with Pr, Nd or a noble gas.", "properties": {"valence offset": {"bar": "missed, with a mean error in a change of 0.92 eV, against a bar of 0.35 and 1.76 for predicting no change", "least_change_taken_as_resolved": "0.95 eV"}, "conduction offset": {"bar": "missed, with a mean error in a change of 0.70 eV, against a bar of 0.35 and 1.42 for predicting no change", "least_change_taken_as_resolved": "0.95 eV"}}}, "known_limit": "Our DFT code often warns that a k-mesh, which is shifted off Γ, lacks the crystal's symmetry. For 107 bulk crystals with that warning, the HSE06 gaps were within 0.1 eV of VASP's. Its effect on the slabs is untested.", "warnings": ["Nothing tests how far the two crystals would react in time, or whether this interface could be grown. Other faces, endings or oxygen contents can give very different values."], "caution": "Some of these results are doubtful; see the notes after them.", "substrate": {"formula": "Bi2Se3", "space_group": "R-3m", "lattice_lengths_A": [4.148, 4.148, 29.205], "face": "(0001)", "cells_in_the_ending": 1, "outer_planes_before_relaxing": "Se, Bi at 1.6 Å", "on_the_relaxed_bare_face": "each element's outermost atom lies at a depth of 0.0 Å for Se and 1.5 Å for Bi", "hse06_gap_eV": null, "r2scan_rvv10_gap_without_spin_orbit_coupling_eV": 0.57, "spin_orbit_coupling_included": true, "bare_ionisation_energy_eV": null, "bare_electron_affinity_eV": null}, "film": {"formula": "BN", "space_group": "P6_3/mmc", "lattice_lengths_A": [2.502, 2.502, 6.471], "face": "(0001)", "cells_in_the_ending": 1, "outer_planes_before_relaxing": "BN, BN at 3.2 Å", "on_the_relaxed_bare_face": "each element's outermost atom lies at a depth of 0.0 Å for N and 0.0 Å for B", "note": "The lattice lengths are the unstrained crystal's, and the bare levels the strained film's.", "hse06_gap_eV": 5.5, "r2scan_rvv10_gap_without_spin_orbit_coupling_eV": 4.72, "spin_orbit_coupling_included": false, "bare_ionisation_energy_eV": 6.04, "bare_electron_affinity_eV": 0.53}, "fit": "3 cells of BN(0001) on 1 of Bi₂Se₃(0001), with [01-10] along [1-210], in 14.9 Å² and 51 atoms; the film is strained by −4.3% and −4.3% in the plane and −2.2% along its normal", "values": {"valence_offset_eV": null, "conduction_offset_eV": null, "work_of_separation_J_per_m2": 0.29, "shortest_distance_across_A": 3.49, "interface_dipole_eV": -0.23, "alignment": null}, "standard_errors": {}, "definitions": {"valence_offset_eV": "The film's valence edge less the substrate's.", "conduction_offset_eV": "The film's conduction edge less the substrate's.", "work_of_separation_J_per_m2": "The energy to part the interface into two relaxed slabs, with the film still strained.", "shortest_distance_across_A": "The shortest distance between an atom of the substrate and one of the film.", "interface_dipole_eV": "How far joining raises the film's levels against the substrate's, from where a common vacuum level puts them."}, "search": ["the learned potential PET-MAD, with D3's dispersion, relaxed 32 placings, and has a work of separation of 0.37 J/m² for this one", "Bi₂Se₃ ends, before relaxing and in one cell of its face, in Se, Bi at 1.6 Å", "BN ends, before relaxing and in one cell of its face, in BN, BN at 3.2 Å"], "other_endings": [], "bonding": "shortest distance across 3.49 Å (B–Se, the film's atom first); contacts within 1.17 times their covalent radii and 0.7 Å of both atoms' shortest: none", "structure": {"cell_A": [[4.148, 0.0, 0.0], [-2.074, 3.592, 0.0], [0.0, 0.0, 60.48]], "symbols": "Se Bi Se Bi Se Se Bi Se Bi Se Se Bi Se Bi Se B N B N B N B N B N B N B N B N B N B N B N B N B N B N B N B N B N B N", "substrate_atoms": 15, "positions_from_the_learned_potential_A": [[0.01, 0.01, 7.34], [2.08, 1.2, 8.88], [0.01, 2.4, 10.81], [-0.0, 0.0, 12.73], [2.07, 1.2, 14.29], [-0.0, 2.39, 17.04], [-0.0, 0.0, 18.6], [2.07, 1.2, 20.53], [-0.0, 2.39, 22.47], [0.0, 0.0, 24.03], [2.07, 1.2, 26.77], [-0.0, 2.39, 28.33], [2.07, 3.59, 30.26], [2.06, 1.18, 32.17], [-0.01, 2.38, 33.71], [3.53, 0.74, 53.14], [2.84, 1.93, 53.14], [2.84, 1.91, 49.88], [3.53, 0.71, 49.88], [3.53, 0.74, 46.64], [2.84, 1.93, 46.64], [2.84, 1.93, 43.48], [3.53, 0.73, 43.48], [3.57, 0.8, 40.25], [2.88, 2.0, 40.25], [2.88, 2.01, 37.0], [3.57, 0.81, 36.99], [1.46, 1.93, 53.14], [0.76, 3.13, 53.14], [0.77, 3.1, 49.88], [1.46, 1.91, 49.88], [1.46, 1.93, 46.64], [0.76, 3.13, 46.64], [0.77, 3.13, 43.48], [1.46, 1.93, 43.48], [1.49, 2.0, 40.25], [0.8, 3.19, 40.25], [0.81, 3.21, 37.01], [1.5, 2.01, 36.99], [-0.62, 3.13, 53.14], [0.76, 0.74, 53.14], [0.77, 0.71, 49.88], [-0.61, 3.1, 49.88], [-0.62, 3.13, 46.64], [0.76, 0.74, 46.64], [0.77, 0.74, 43.48], [-0.62, 3.13, 43.48], [-0.58, 3.19, 40.25], [0.8, 0.8, 40.25], [0.81, 0.81, 37.0], [-0.57, 3.21, 37.06]], "relaxed_positions_A": [[0.01, 0.01, 7.34], [2.08, 1.2, 8.88], [0.01, 2.4, 10.81], [0.0, 0.0, 12.73], [2.07, 1.2, 14.29], [0.0, 2.39, 17.04], [0.0, 0.0, 18.6], [2.07, 1.2, 20.53], [0.0, 2.39, 22.47], [0.0, 0.0, 24.03], [2.07, 1.2, 26.77], [0.0, 2.39, 28.33], [2.07, 3.59, 30.25], [2.07, 1.19, 32.18], [-0.01, 2.39, 33.72], [3.55, 0.78, 53.2], [2.86, 1.98, 53.2], [2.87, 1.95, 49.94], [3.56, 0.75, 49.94], [3.55, 0.78, 46.7], [2.86, 1.98, 46.7], [2.86, 1.97, 43.53], [3.55, 0.78, 43.53], [3.57, 0.79, 40.26], [2.87, 1.99, 40.26], [2.88, 2.01, 37.02], [3.58, 0.81, 36.98], [1.48, 1.98, 53.2], [0.79, 3.17, 53.2], [0.79, 3.15, 49.94], [1.48, 1.95, 49.94], [1.48, 1.98, 46.7], [0.79, 3.17, 46.7], [0.79, 3.17, 43.53], [1.48, 1.97, 43.53], [1.49, 1.99, 40.26], [0.8, 3.19, 40.26], [0.81, 3.21, 37.01], [1.5, 2.01, 36.99], [-0.59, 3.17, 53.2], [0.79, 0.78, 53.2], [0.79, 0.75, 49.94], [-0.59, 3.15, 49.94], [-0.59, 3.17, 46.7], [0.79, 0.78, 46.7], [0.79, 0.78, 43.53], [-0.59, 3.17, 43.53], [-0.58, 3.19, 40.26], [0.8, 0.79, 40.26], [0.81, 0.81, 37.01], [-0.57, 3.21, 37.07]], "largest_force_eV_per_A": 0.029}, "notes_on_the_results": {"warnings": ["Over the whole zone, and with spin–orbit coupling, HSE06 leaves Bi₂Se₃ next to no gap, so it has no band edges to line up.", "In the slab of BN, the elements' potentials have shifted from the bulk's by amounts that differ by 0.41 eV, and their mean places its edges."], "why_null": "Values of hse06_gap_eV, bare_ionisation_energy_eV, bare_electron_affinity_eV, valence_offset_eV, conduction_offset_eV and alignment that aren't known to be sound are left out."}, "run_times": ["structure search with the learned potential PET-MAD and D3 (51 atoms): 187 s on 16 vCPUs (AMD EPYC).", "r²SCAN+rVV10 potentials and edges of a bulk crystal in our DFT code, 2 runs (4 to 5 atoms): 3 to 10 s each on 16 vCPUs (AMD EPYC, Intel Xeon).", "HSE06 band edges of a bulk crystal in our DFT code, 2 runs (4 to 5 atoms): 4 to 9 s each on 16 vCPUs (AMD EPYC).", "r²SCAN+rVV10 relaxation of a slab in our DFT code, 3 runs (15 to 51 atoms): 33 to 170 s each on 16 vCPUs (Intel Xeon).", "r²SCAN+rVV10 single point of a slab in our DFT code, 3 runs (15 to 51 atoms): 9 to 50 s each on 16 vCPUs (AMD EPYC, Intel Xeon).", "HSE06 band edges of Bi₂Se₃, at listed points and over the zone, in our DFT code (5 atoms): 15 s on 16 vCPUs (AMD EPYC).", "HSE06 band edges of Bi₂Se₃ over the zone, without and with spin–orbit coupling, each started from r²SCAN, in our DFT code (5 atoms): 351 s on 16 vCPUs (Intel Xeon).", "HSE06 band edges of BN, at listed points and over the zone, in our DFT code (4 atoms): 6 s on 16 vCPUs (AMD EPYC)."]}